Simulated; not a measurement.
{"reaction": "Cu(acac) + SiH2Cl2 → Cu(SiH2Cl)(acac)Cl", "what": "Oxidative addition in the gas: the metal inserts into the Si–Cl bond of SiH2Cl2.", "abbreviations": {"acac": "acetylacetonate, C5H7O2"}, "about": "One reaction of two uncharged molecules in the gas. The first is a precursor for atomic layer or chemical vapour deposition, a fragment of one or the product of its earlier exchanges, and the other a co-reactant, etchant, by-product or radical that it may meet. Such reactions run where doses overlap, and are only analogues of those on a surface. The reaction was listed by rule, so the same pair may react faster in another way, and its molecules may never have been made. Each is taken as a monomer, though some, such as BH3 and many of Al's, dimerise. Formulas show which atoms are joined, and no multiple bonds.", "method": {"program": "PySCF 2.15.1, in Gaussian basis sets with density fitting. Elements beyond Kr have scalar-relativistic core potentials, and lighter ones no relativity.", "search": "The learned potential OrbMol-v2 searched each molecule's shapes, conformers and spins. It sought the path from random guesses with the bonds half made, and by drawing the free molecules together, and followed each saddle down on both sides. Isomers of one complex are taken to interconvert freely.", "structures": "The lowest few forms of each molecule and the lowest path's saddles were relaxed in ωB97X-D3(BJ), in def2-TZVP with def2-SVP on C and H. So were that path's intermediates, and the reactants' complex and the deepest one where the potential binds them by over 34 kJ/mol, in one whole spin. That functional also gave the harmonic vibrations (by finite differences), the dipoles, the Mayer bond orders and the Hirshfeld charges, whose free atoms are spherical, spin-restricted Hartree–Fock ones.", "energies": "Single points on those structures in def2-TZVPD, with no counterpoise correction. ωB97M-V is the main method, and each molecule has the spin that is lowest in it. Open shells are unrestricted, and so is a singlet saddle, pair's complex or molecule with a partly filled d shell, where ωB97X-D3(BJ) finds that lower. Those states were tested for stability only in that functional, from which the others start. The d⁰ molecules of Cr, Ru and Os were tested too, unless a doubt says otherwise, but are taken as open shells only where all four functionals prefer that by 8 kJ/mol or more, since exact exchange favours it. Other singlet molecules are restricted and untested. r²SCAN has no exact exchange, and usually puts barriers too low. Spin–orbit coupling is left out, but for the levels of free O, OH and halogen atoms, which are from separate first-order PBE0 runs in our DFT code.", "thermal_terms": "Ideal gases at 1 bar, of rigid rotors with unscaled harmonic vibrations, each in one conformer. The entropy of modes under about 100 cm⁻¹ is damped by Grimme's formula. All the methods share these terms."}, "known_errors": ["Against measurements on small molecules, ωB97M-V missed three of our five marks. Its reaction enthalpies are off by 7 kJ/mol on average (8%) in 27 cases with no transition metal, which passed, and by 20 (24%) in 14 with one, which missed. Its 16 rates of abstraction are off threefold on average, which passed. Its 12 other rates are off twentyfold, and their changes between like cases by 106%, which missed. The worst are its only two of transition metals: Ti(NMe2)4 with NH3 is ten million times too slow, for no known reason, and Fe(CO)4 with H2, which changes spin, 20,000 times too fast. Its 20 activation energies are off by 7 kJ/mol (42%), which missed. In that order CCSD(T), which lacks that Ti case, is off by 6%, 16%, elevenfold, eightfold and 21%. Four more cases have no calculated rate. Nearly all the rates are of silanes and germanes, and none is of Mo, W, Ru, Rh or Ir, nor of an exchange between centres, a silylation, an addition to an oxo or a transfer of O.", "In 47 random cases with a rate, most of them small, a separate search from other random starts gave one over ten times higher in 1 (2%), by 300,000 times, and over ten times lower in 2.", "DFT refines only the potential's lowest saddle for a stage, unless that fails. "], "caution": "Some of these results are doubtful; see the notes after them.", "molecules": {"Cu(acac)": {"spin": "singlet", "charges_e": ["Cu +0.41"], "dipole_D": 0.51, "symmetry_number": 2}, "SiH2Cl2": {"spin": "singlet", "reacting_bonds": ["Si–Cl 2.04 Å, order 1.18"], "charges_e": ["Si +0.35"], "dipole_D": 1.23, "symmetry_number": 2}, "Cu(SiH2Cl)(acac)Cl": {"spin": "triplet", "reacting_bonds": ["Cu–Si 2.63 Å, order 0.34", "Cu–Cl 2.15 Å, order 0.95"], "charges_e": ["Cu +0.57"], "dipole_D": 5.59, "symmetry_number": 1}}, "the_parted_bond_in_the_product": "Si–Cl 3.19 Å, order 0.10", "reaction_enthalpy_at_298_K_kJ_mol": {"ωB97M-V": 148.5, "PW6B95-D3(BJ)": 123.4, "PBE0-D3(BJ)": 107.9, "r²SCAN-D4": 63.1, "range": "85.4 kJ/mol, 77% of their mean size", "signs": "agree"}, "of_which_zero_point_kJ_mol": -2.7, "reaction_entropy_at_298_K_J_mol_K": -129.7, "ωB97M-V_reaction_free_energy_at_1_bar_kJ_mol": {"100 °C": 198.6, "200 °C": 213.8, "300 °C": 229.0, "400 °C": 244.4}, "paths": [{"whole_spin": "singlet", "tries": 264, "path": "None was found, which doesn't show that the reaction is slow.", "lowest_complexes_found": [{"what": "the reactants' complex", "enthalpy_over_the_free_reactants_at_298_K_kJ_mol": {"ωB97M-V": -67.1, "PW6B95-D3(BJ)": -70.7, "PBE0-D3(BJ)": -71.1, "r²SCAN-D4": -75.5, "range": "8.4 kJ/mol, 12% of their mean size", "signs": "agree"}, "entropy_at_298_K_J_mol_K": -169.9, "parting": ["Si–Cl 2.17 Å, order 0.86"], "forming": ["Cu–Si 3.23 Å, order 0.00", "Cu–Cl 2.23 Å, order 0.54"], "other_bonds_between_the_two": ["O–Si 1.95 Å, order 0.48"], "charge_on_the_first_reactants_atoms_e": 0.18}]}, {"whole_spin": "triplet", "tries": 176, "path": "The lowest found, which DFT didn't confirm whole, so it has no rate. A lower one may exist.", "stages": [{"no_saddle_in_DFT": "The potential has one between the reactants' complex and the product. DFT converged no saddle from it.", "electronic_energy_of_the_potentials_saddle_over_the_free_reactants_kJ_mol": {"ωB97M-V": 165.2, "PW6B95-D3(BJ)": 139.8, "PBE0-D3(BJ)": 127.8, "r²SCAN-D4": 93.0, "range": "72.2 kJ/mol, 55% of their mean size", "signs": "agree"}}]}], "doubts": ["Some of these results are doubtful; see the notes after them."], "notes_on_the_results": {"caution": ["No singlet minimum was found for Cu(SiH2Cl)(acac)Cl. In ωB97X-D3(BJ) every such start rearranged, the best to a form at least 217 kJ/mol lower, in which a new O–Si bond has formed and a new Cl–Si bond has formed. So the values below are for a high-lying triplet, and not for what the pair would really form."], "doubts": ["In ωB97X-D3(BJ) Cu(SiH2Cl)(acac)Cl has a singlet form at least 217 kJ/mol lower, in which a new O–Si bond has formed and a new Cl–Si bond has formed, so it may not last."]}, "run_times": ["search over shapes, conformers and spins, with the learned potential OrbMol-v2, 3 runs (5 to 20 atoms): 13 to 134 s each on 4 vCPUs (AMD EPYC, Intel Xeon).", "ωB97X-D3(BJ) relaxations and vibrations, and single points in four functionals, in PySCF (15 atoms): 733 s on 8 vCPUs (AMD EPYC).", "ωB97X-D3(BJ) relaxations and vibrations, and single points in four functionals, in PySCF (5 atoms): 66 s on 4 vCPUs (AMD EPYC).", "ωB97X-D3(BJ) relaxations and vibrations, and single points in four functionals, in PySCF (20 atoms): 6,106 s on 16 vCPUs (AMD EPYC).", "search for a reaction's path, with the learned potential OrbMol-v2, 4 runs (20 atoms): 528 to 1,671 s each on 16 vCPUs (AMD EPYC, Intel Xeon).", "ωB97X-D3(BJ) relaxation of a complex, its vibrations, and single points in four functionals, in PySCF (20 atoms): 1,903 s on 16 vCPUs (AMD EPYC).", "ωB97X-D3(BJ) saddle search and vibrations, and single points in four functionals, in PySCF (20 atoms): 27,352 s on 16 vCPUs (AMD EPYC)."]}